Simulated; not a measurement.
{"subject": "Segregation of Ti to the Σ5 (001) twist boundary of Ir (fcc)", "series": ["Guests at the Σ5 (001) twist boundary of Ir (fcc), in which the guest changes", "Ti at the grain boundaries of Ir (fcc), in which the boundary changes", "Ti at the Σ5 (001) twist boundary of fcc metals, in which the host changes"], "method": "Plane-wave PAW r²SCAN, at a cutoff of 570 eV, with no spin–orbit coupling, zero-point energy or entropy. The periodic cell has 140 sites and one guest for every 0.74 nm² of the boundary, 8.6 Å from its images. Its size is fixed, and its second boundary, whose atoms are held, is 13.7 Å away. The learned potential PET-MAD proposed forms at the boundary from 35 starts. r²SCAN relaxed 13 of those forms, mostly the likeliest to be lowest. The perfect crystal, in a cell of 108 sites, was searched likewise. The starts had the guest both on sites and in holes, and an atom that it replaces goes to the perfect crystal. The boundary has more symmetry than the whole cell, so some of the forms that were relaxed may be near copies. Only the lowest of any that match is listed. A guest beside a vacancy wasn't tried, and a large one may lie lower there. Relaxations ran to 0.015 eV/Å, looser than the program's default, on 5 k-points with a Gaussian smearing of 0.25 eV. Each energy is a single point on 28 k-points, at a smearing of 0.15 eV, with a search for lower electronic states, extrapolated to no smearing. In those the program solves a few k-points and interpolates to the rest, which isn't its default, and the search's trials take a coarser mesh. The other cells' meshes are about as dense. The other methods are such single points on r²SCAN's lowest structures, scaled to their own volume of Ir: PBEsol (330 eV, lengths × 0.9959) and RPBE (330 eV, lengths × 1.011). Neighbours are an element's atoms up to 1.25 times as far as its nearest. A segregation energy is a form's energy less that of the guest's lowest form in the perfect crystal, so a negative one means that the boundary binds it. Whether the guest would dissolve or precipitate isn't tested.", "known_errors": "In our tests on 14 cases in metals, twice the area moved the lowest segregation energy by 0.04 eV on average (6% of the mean size, and at most 0.20 eV), and the change in the work of separation by 0.05 eV on average (5% of the mean size, and at most 0.39 eV). Harder searches on other potentials found a form over 0.05 eV lower, in the bulk or at the boundary, in none of 40 random cases, and on the faces in 1 of 40.", "lab_check": "This sort missed its lab check, of segregation energies in metals. Differences between guests' enthalpies in one metal were off by 0.43 eV, or 139% of their measured size. The median of three of our higher-energy boundaries stood for a polycrystal. Ours is the lowest site's energy at 0 K, while a measurement is made hot, and averages over many sites.", "clean_boundary": {"method": "r²SCAN", "crystal": "fcc", "sigma": 5, "disorientation_deg": 36.87, "energy_J_m2": 1.34, "excess_volume_A": 0.26, "work_of_separation_J_m2": 4.97, "roomiest_hole_radius_A": 2.02, "roomiest_hole_radius_in_the_bulk_A": 1.92, "repeat_in_coincidence_cells": 1, "found_by": "A search of 1,067 trials on interatomic potentials, ranked by the learned PET-MAD, varied the grains' slide, the boundary's number of atoms and its repeat, at the crystal's composition. r²SCAN relaxed the lowest candidates, and this is the lowest of those that ended soundly, or the simplest that ties with it."}, "in_the_perfect_crystal": [{"form": "in place of Ir", "r²SCAN": {"site_without_the_guest": {"neighbours": "12 Ir at a mean 2.72 Å", "Voronoi_volume_A3": 14.2}, "guest_to_neighbours_A": {"Ir": [2.7, 2.7, 2.7, 2.7, 2.7, 2.7, 2.7, 2.71, 2.71, 2.71, 2.71, 2.71]}, "guest_Voronoi_volume_A3": 14.0, "largest_move_of_the_host_A": 0.03, "guest_Bader_charge_e": 1.62}}], "at_the_boundary": [{"form": "in place of Ir, 3.0 Å from the plane", "r²SCAN": {"site_without_the_guest": {"neighbours": "12 Ir at a mean 2.72 Å", "Voronoi_volume_A3": 14.2}, "guest_to_neighbours_A": {"Ir": [2.62, 2.63, 2.63, 2.67, 2.7, 2.7, 2.74, 2.75, 2.75, 2.78, 2.79, 2.8]}, "guest_Voronoi_volume_A3": 14.1, "largest_move_of_the_host_A": 0.05, "guest_Bader_charge_e": 1.62, "segregation_energy_eV": -0.19}}, {"form": "in place of Ir, 3.0 Å from the plane", "r²SCAN": {"site_without_the_guest": {"neighbours": "12 Ir at a mean 2.72 Å", "Voronoi_volume_A3": 14.2}, "guest_to_neighbours_A": {"Ir": [2.62, 2.63, 2.63, 2.67, 2.69, 2.7, 2.74, 2.75, 2.76, 2.78, 2.79, 2.8]}, "guest_Voronoi_volume_A3": 14.1, "largest_move_of_the_host_A": 0.05, "guest_Bader_charge_e": 1.62, "segregation_energy_eV": -0.14}}, {"form": "in place of Ir, 0.9 Å from the plane (the roomiest site)", "r²SCAN": {"site_without_the_guest": {"neighbours": "12 Ir at a mean 2.80 Å", "Voronoi_volume_A3": 15.9}, "guest_to_neighbours_A": {"Ir": [2.74, 2.74, 2.74, 2.74, 2.8, 2.8, 2.8, 2.81, 2.83, 2.83, 2.84, 2.84]}, "guest_Voronoi_volume_A3": 15.8, "largest_move_of_the_host_A": 0.04, "guest_Bader_charge_e": 1.63, "segregation_energy_eV": 0.02}}, {"form": "in place of Ir, 3.0 Å from the plane (the tightest site)", "r²SCAN": {"site_without_the_guest": {"neighbours": "12 Ir at a mean 2.70 Å", "Voronoi_volume_A3": 13.9}, "guest_to_neighbours_A": {"Ir": [2.66, 2.66, 2.66, 2.66, 2.7, 2.7, 2.71, 2.71, 2.71, 2.71, 2.71, 2.71]}, "guest_Voronoi_volume_A3": 13.8, "largest_move_of_the_host_A": 0.04, "guest_Bader_charge_e": 1.6, "segregation_energy_eV": 0.08}}], "lowest_form": {"segregation_energy_eV": {"r²SCAN": -0.19, "PBEsol": -0.18, "RPBE": -0.17}, "agreement": "The methods agree on the sign. In r²SCAN, PBEsol and RPBE the boundary binds the guest. They span 0.02 eV, or 11% of the largest."}, "cohesion": {"method": "The cell is parted at the weakest cut that was found for the clean boundary (others may be as weak) by 13 Å of vacuum, with a dipole correction, and relaxed. The change in the work of separation is the guest's energy on the faces less that in its lowest form at the boundary (Rice and Wang's measure), so a positive one strengthens it and a negative one embrittles it. This is ideal brittle parting, with no plasticity, and it matters only as far as the guest gathers there. r²SCAN relaxed 2 of the potential's forms on the faces.", "lab_check": "This sort passed its lab check, of the sign of a guest's effect on cohesion in metals. Most of those measurements are loose, and the size of the change is unchecked.", "with_the_guest_in_its_lowest_form_on_or_just_under_either_face": {"form": "in place of Ir, 1.8 Å beneath the outermost plane of a face", "r²SCAN": {"site_without_the_guest": {"neighbours": "12 Ir at a mean 2.70 Å", "Voronoi_volume_A3": 13.9}, "guest_to_neighbours_A": {"Ir": [2.58, 2.58, 2.58, 2.58, 2.72, 2.72, 2.72, 2.72, 2.76, 2.76, 2.76, 2.76]}, "guest_Voronoi_volume_A3": 13.7, "largest_move_of_the_host_A": 0.04, "guest_Bader_charge_e": 1.63, "change_in_work_function_eV": -0.1, "segregation_energy_eV": -0.33}, "change_in_work_of_separation_eV_per_guest": {"r²SCAN": -0.14, "PBEsol": -0.11, "RPBE": -0.14}, "at_this_coverage": {"r²SCAN": {"J_m2": -0.03, "percent_of_the_clean_work": -0.6}}, "agreement": "The methods agree on the sign. In r²SCAN, PBEsol and RPBE it lowers the work of separation of the boundary. They span 0.03 eV, or 21% of the largest."}, "with_the_guest_left_where_that_cut_finds_it": "the same form"}, "structure": {"about": "The lowest form at the boundary, relaxed in r²SCAN, in Å, from the guest outwards. The boundary is normal to z.", "cell": [[6.079, 6.079, 0.0], [-6.079, 6.079, 0.0], [-1.223, -2.433, 27.438]], "atoms": "Ti 0.00 0.00 0.00; Ir -0.56 1.84 -1.77; Ir 1.86 0.62 -1.75; Ir 0.64 -1.86 -1.75; Ir -2.39 1.18 0.06; Ir -1.18 -2.42 0.07; Ir 1.24 2.40 0.12; Ir 2.45 -1.23 0.07; Ir -0.59 1.79 2.00; Ir -1.79 -0.62 2.00; Ir 1.84 0.57 2.01; Ir 0.63 -1.83 2.02; Ir -1.82 -0.62 -2.03; Ir -3.58 -1.21 0.07; Ir -1.17 3.62 0.07; Ir 3.65 1.16 0.08; Ir 1.21 -3.64 0.11; Ir 0.02 -0.02 3.92; Ir 0.01 -1.24 -4.09; Ir -1.21 1.16 -4.09; Ir 0.66 4.23 -1.75; Ir -3.04 3.01 -1.75; Ir 3.05 3.02 -1.75; Ir -4.25 0.62 -1.76; Ir -0.58 -4.26 -1.76; Ir 1.25 2.39 -3.79; Ir -4.23 0.58 2.01; Ir -3.00 -3.06 2.02; Ir 0.64 4.25 2.01; Ir -0.60 -4.27 2.01; Ir -2.40 1.19 3.93; Ir 4.28 -0.63 2.01; Ir 1.24 2.40 3.94; Ir -1.18 -2.44 3.93; Ir 2.46 -0.06 -4.10; Ir 4.28 -0.64 -2.05; Ir 3.08 -3.07 2.02; Ir 2.45 -1.24 3.93; Ir -2.39 -2.46 -4.09; Ir -3.61 -0.05 -4.10; Ir 1.24 -3.71 -3.81; Ir -1.19 3.64 3.94; Ir -3.64 -1.25 3.94; Ir 3.69 1.20 3.95; Ir 1.25 -3.69 3.95; Ir -2.39 3.62 -4.09; Ir 0.63 0.58 -5.92; Ir -6.07 -0.02 0.07; Ir -1.81 -0.63 5.85; Ir -0.58 1.81 5.86; Ir 1.86 0.58 5.85; Ir 0.63 -1.86 5.85; Ir -1.80 -0.65 -5.96; Ir 0.01 4.84 -4.09; Ir 4.87 1.16 -4.09; Ir 1.84 -1.88 -5.92; Ir -0.57 3.00 -5.92; Ir -0.57 -3.08 -5.92; Ir -3.03 1.79 -5.92; Ir 3.05 1.78 -5.92; Ir -4.22 0.59 5.86; Ir 0.63 4.22 5.86; Ir 0.02 -6.10 3.93; Ir -3.02 -3.06 5.86; Ir -0.59 -4.27 5.86; Ir 4.27 -0.63 5.85; Ir 3.07 -3.06 5.86; Ir 4.28 -0.65 -5.96; Ir 1.85 4.20 -5.92; Ir 0.02 -0.03 7.76; Ir 0.04 -1.25 -7.86; Ir -1.19 1.19 -7.86; Ir -5.45 0.58 -5.92; Ir 2.45 -0.04 -7.86; Ir -2.41 1.20 7.79; Ir 1.25 2.41 7.80; Ir -1.21 -2.46 7.80; Ir 2.46 -1.25 7.80; Ir 1.24 2.39 -7.86; Ir -2.41 -2.48 -7.86; Ir -3.64 -0.04 -7.86; Ir -1.20 3.62 7.80; Ir -3.62 -1.25 7.79; Ir 3.67 1.20 7.79; Ir 1.25 -3.67 7.80; Ir 1.24 -3.68 -7.86; Ir -2.40 3.60 -7.86; Ir 0.04 4.83 -7.86; Ir 4.89 1.19 -7.86; Ir -0.57 1.78 9.63; Ir -1.78 -0.62 9.63; Ir 1.83 0.57 9.63; Ir 0.62 0.58 -9.78; Ir 0.62 -1.84 9.63; Ir 0.02 -6.11 7.76; Ir -1.80 -0.64 -9.78; Ir 1.86 -1.86 -9.78; Ir -0.58 3.02 -9.78; Ir -0.58 -3.06 -9.78; Ir -3.02 1.78 -9.78; Ir 3.06 1.78 -9.78; Ir -4.25 0.57 9.63; Ir -0.57 -4.30 9.63; Ir 4.30 -0.62 9.63; Ir 4.28 -0.64 -9.78; Ir 1.86 4.22 -9.78; Ir -3.02 -3.07 9.93; Ir 3.06 -3.07 9.93; Ir -5.46 -1.84 9.63; Ir 0.02 -0.03 11.66; Ir 0.04 -1.25 -11.70; Ir -1.19 1.19 -11.70; Ir 0.62 6.65 -9.78; Ir 2.45 -0.04 -11.70; Ir 1.24 2.40 -11.70; Ir -3.63 -0.04 -11.70; Ir -1.21 2.42 11.97; Ir -2.43 -1.26 11.97; Ir 2.46 1.20 11.96; Ir 1.25 -2.47 11.97; Ir 1.24 -3.68 -11.70; Ir -2.40 3.60 -11.71; Ir -3.62 1.20 11.96; Ir -1.21 -3.66 11.97; Ir 3.65 -1.26 11.97; Ir 0.04 4.83 -11.70; Ir 4.89 1.20 -11.70; Ir 3.68 3.60 -11.70; Ir -4.83 -2.47 11.97; Ir 0.02 -6.11 11.66; Ir 0.64 0.59 -13.64; Ir -1.80 -0.64 -13.60; Ir 1.85 -1.87 -13.64; Ir -0.57 3.01 -13.64; Ir -0.57 -3.07 -13.64; Ir -3.03 1.80 -13.64; Ir 3.05 1.80 -13.64; Ir 4.28 -0.64 -13.60; Ir 1.85 4.21 -13.64; Ir 0.64 6.67 -13.64"}, "run_times": ["relaxations with the learned potential PET-MAD, which propose the guest's sites, 3 runs (108 to 140 atoms): 118 to 232 s each on 16 vCPUs (AMD EPYC).", "r²SCAN relaxation, 4 runs (108 to 109 atoms): 135 to 568 s each on 8 vCPUs (AMD EPYC).", "r²SCAN single point, with a search for lower electronic states, in the DFT code, 2 runs (108 to 140 atoms): 302 to 2,022 s each on 16 vCPUs (AMD EPYC, Intel Xeon).", "r²SCAN single point, with a search for lower electronic states, in the DFT code, 3 runs (108 to 140 atoms): 42 to 82 s each on one H200.", "PBEsol stresses of the perfect crystal, for its lattice, in the DFT code (1 atoms): 5 s on 16 vCPUs (AMD EPYC).", "PBEsol single point, with a search for lower electronic states, in the DFT code, 2 runs (108 atoms): 139 to 231 s each on 8 vCPUs (AMD EPYC).", "RPBE stresses of the perfect crystal, for its lattice, in the DFT code (1 atoms): 5 s on 16 vCPUs (AMD EPYC).", "RPBE single point, with a search for lower electronic states, in the DFT code, 2 runs (108 atoms): 145 to 253 s each on 8 vCPUs (AMD EPYC).", "r²SCAN relaxation, 2 runs (140 atoms): 12 to 15 s each on one H200.", "r²SCAN relaxation, 13 runs (140 atoms): 205 to 855 s each on 16 vCPUs (AMD EPYC, Intel Xeon).", "r²SCAN relaxation, 4 runs (140 atoms): 13 to 24 s each on one H100.", "r²SCAN single point, with a search for lower electronic states, in the DFT code, 8 runs (140 atoms): 57 to 102 s each on one H100.", "PBEsol single point, with a search for lower electronic states, in the DFT code, 2 runs (140 atoms): 22 to 29 s each on one H100.", "PBEsol single point, with a search for lower electronic states, in the DFT code, 2 runs (140 atoms): 26 to 29 s each on one H200.", "RPBE single point, with a search for lower electronic states, in the DFT code, 2 runs (140 atoms): 27 to 35 s each on one H100.", "RPBE single point, with a search for lower electronic states, in the DFT code, 2 runs (140 atoms): 28 to 33 s each on one H200."]}